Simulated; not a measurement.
{"formula": "FePd6Cu2", "space_group": "Fmmm", "property": "magnetic ground state among collinear orders", "method": {"name": "r²SCAN", "program": "dft", "known_error": "On metals of V to Ni other than oxides and halides in our tests, it told rightly whether a magnet has a net moment or is an antiferromagnet in 82 of 96, made strong magnets' net moments 14% too large on average, and gave moments to 13 of 22 that have no magnetic order. Its competing phases and elements may have used any of our builds. Put on one zero, their energies agreed within 0.13 meV per atom in nine of ten, but about one magnetic run in fifty ended in another state."}, "notes": ["The moments are spins alone, and a site's is that within a sphere whose radius is about 0.4 of its atom's shortest bond.", "A label such as Pd1 counts that element's sites, in the structure's order.", "Moments that are too large can reverse the polarisation's sign, as they do in iron.", "In our tests r²SCAN made most magnetic metals' net moments too large, a few by over half. A weak moment can be several times too large, and even a large one may not be real."], "caution": "Some of these results are doubtful; see the notes after them.", "structure": {"cell": {"a": 3.949, "b": 10.793, "c": 11.774}, "sites": [["Fe", "4a", 0, 0, 0], ["Pd", "8h", 0, 0.3445, 0], ["Pd", "16m", 0, 0.1577, 0.1654], ["Cu", "8i", 0, 0, 0.3305]], "relaxed_in": "r²SCAN", "starting_structure": "a guess, made by putting other elements into another crystal's structure, and relaxing or resizing it with learned potentials"}, "values": {"magnetic_order": "ferromagnetic", "kind_of_order_is_decided_in_this_method": true, "net_moment_μB_per_formula_unit": 4.82, "magnetisation_T": 0.45, "site_moments_μB": {"Fe": 3.55, "Pd1": 0.25, "Pd2": 0.21, "Cu": 0.05}, "spin_polarisation_at_fermi_level_percent": -32, "list_of_orders": [{"order": "parallel spins", "energy_meV_per_magnetic_atom": 0}, {"order": "spins opposed in none of the Fe–Fe pairs at 3.95 Å, none at 5.75 Å and half at 6.21 Å", "energy_meV_per_magnetic_atom": 22}, {"order": "spins opposed in none of the Fe–Fe pairs at 3.95 Å, none at 5.75 Å and all at 6.21 Å", "energy_meV_per_magnetic_atom": 37}, {"order": "spins opposed in none of the Fe–Fe pairs at 3.95 Å, all at 5.75 Å and all at 6.21 Å", "energy_meV_per_magnetic_atom": 48}, {"order": "spins opposed in all of the Fe–Fe pairs at 3.95 Å, half at 5.75 Å and half at 6.21 Å", "energy_meV_per_magnetic_atom": 91}]}, "ground_state": {"method": "r²SCAN", "program": "dft", "energy_above_hull_meV_per_atom": 0}, "notes_on_the_results": {"notes": ["By their coarse meshes of k-points, the list's energies can be several meV off.", "The polarisation is averaged over about 0.1 eV, and is negative since it favours the minority spin.", "This is the lowest state found from seven collinear starts. The list's distances and energies, per Fe, are from rougher runs with fewer k-points, on the structure relaxed from parallel spins. With the full k-points, and relaxed only where that promised a gain, the best other state of short period (spins opposed in none of the pairs at 3.95 Å, none at 5.75 Å and all at 6.21 Å) lies 35 meV per Fe higher. An order that turns over less often, as with two layers up and two down, or unevenly, as with one spin in four, lies closer to parallel spins, at +22 meV per Fe in the rougher runs, but isn't counted as the best other state. The list leaves out further states, from +55 up."]}}